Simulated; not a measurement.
{"property": "wetting of a surface by a metal: the energies of its first pseudomorphic layers", "metal": "Ti", "substrate": "bare TaC(100)", "series": ["Whole layers on bare TaC(100), by the metal", "Whole layers of Ti, by the substrate"], "slab": "The slab was cut from the bulk crystal, with 8 atomic layers. The lowest 2 are held at the bulk's places. Its cell has 16 atoms. ", "method": "Plane-wave PAW DFT, with a dipole correction, a 15×15 k-mesh and 0.15 eV of Gaussian smearing, from which the energies are extrapolated to none. r²SCAN+rVV10 (cutoff 450 eV) chose the structures. PBEsol (420 eV), rev-vdW-DF2 (420 eV) and RPBE (420 eV) relaxed those again wherever they give a value, with no wider search. All are on r²SCAN+rVV10's lattice. In the DFT code each final energy had a search for lower electronic states with collinear spins, which doesn't try every magnetic order. There is no spin–orbit, zero-point or thermal term, and no vibrations were calculated. The free atom is in each method's lowest state, which needn't be the real atom's.", "search": "Each layer has one atom in the face's smallest cell. It was relaxed from several symmetric places on each of the lowest stacks so far. Each method then relaxed the best again from a shifted start with no symmetry, while the other places may be saddles. The face's smallest cell allows nothing with a longer period, such as a slightly denser or looser layer, a dislocation, a ripple, or an alloy or antiferromagnetic order within a layer, any of which could lie lower. The clean face is unreconstructed too, which favours wetting where the real one reconstructs.", "definitions": "A layer's energy is the best stack's with it less the best without it, for each atom, over the unstrained bulk metal. If the first is negative, a whole layer is lower than large islands on this bare surface, so the metal wets it in equilibrium. If it's positive, this pseudomorphic layer alone doesn't wet.", "known_errors": "This method missed our own mark against measurements. In r²SCAN+rVV10 the first layer's sign gave the observed growth in 29 of 35 pairs, and wrongly said 'wets' in 1 and 'does not wet' in 5, while guessing that metals alone are wetted gets 29. Most of the latter misses are cobalt's. Real growth needn't be in equilibrium, and no nitride or carbide was among those pairs. On twelve of their own faces, metals' layers, which should be zero, were within 0.04 eV of it (about 1% of their cohesive energies). The smallest cell can hold a layer that isn't stable. ", "layers'_energies_over_the_bulk_metal_eV": {"layer 1": {"r²SCAN+rVV10": -0.11, "PBEsol": -0.03, "rev-vdW-DF2": -0.03, "RPBE": 0.04}, "layer 2": {"r²SCAN+rVV10": -0.2, "PBEsol": -0.22, "rev-vdW-DF2": -0.23, "RPBE": -0.22}, "layer 3": {"r²SCAN+rVV10": 0.16, "PBEsol": 0.12, "rev-vdW-DF2": 0.12, "RPBE": 0.15}}, "agreement_on_the_sign": {"layer 1": "too close to tell, as a value is within 0.04 eV of zero", "layer 2": "all 4 methods agree", "layer 3": "all 4 methods agree"}, "first_layer's_change_of_the_surface_energy_J_per_m2": {"r²SCAN+rVV10": -0.18, "PBEsol": -0.05, "rev-vdW-DF2": -0.04, "RPBE": 0.06}, "first_layer's_binding_against_free_atoms_eV": {"r²SCAN+rVV10": 4.98, "PBEsol": 5.85, "rev-vdW-DF2": 5.41, "RPBE": 4.77}, "free_atom's_unpaired_electrons": {"r²SCAN+rVV10": 4.0, "PBEsol": 4.0, "rev-vdW-DF2": 3.5, "RPBE": 3.7}, "bulk_metal_cohesive_energy_eV": {"r²SCAN+rVV10": 4.87, "PBEsol": 5.82, "rev-vdW-DF2": 5.38, "RPBE": 4.81}, "in_r²SCAN+rVV10": {"surface_cell_ang": [[2.62, -1.747], [1.747, 2.62]], "bulk_metal": "hcp, with a = 2.928 Å and c = 4.625 Å", "principal_strains_of_the_layers_percent": {"against bcc (100) at the same volume per atom": [-3.1, -3.1]}, "clean_slab": {"work_function_eV": 3.68}, "with 1 layer": {"neighbours_beneath_from_the_first_layer_up": ["1 C at 2.04 Å, and straight above C at a depth of 2.04 Å"], "top_layer's_other_places_over_this_one_eV": {"1 Ta at 2.91 Å, and straight above Ta at a depth of 2.91 Å": 2.27}, "bader_charges_from_the_first_layer_up_e": [0.64], "Hirshfeld_moments_from_the_first_layer_up_muB": [1.14], "top_layer's_d_band_centre_within_-10_to_8_eV_of_the_Fermi_level_eV": 1.11, "work_function_eV": 3.87, "atoms_ang": ["Ta 0.000 0.000 2.000", "C 2.184 0.437 2.000", "C 0.000 0.000 4.227", "Ta 2.184 0.437 4.227", "Ta 0.000 0.000 6.445", "C 2.184 0.437 6.457", "C 0.000 0.000 8.652", "Ta 2.184 0.437 8.715", "Ta 0.000 0.000 10.884", "C 2.184 0.437 10.916", "C 0.000 0.000 13.134", "Ta 2.184 0.437 13.108", "Ta 0.000 0.000 15.394", "C 2.184 0.437 15.349", "Ta 2.184 0.437 17.516", "C 0.000 0.000 17.598", "Ti 0.000 0.000 19.636"]}, "with 2 layers": {"neighbours_beneath_from_the_first_layer_up": ["1 C at 2.09 Å, and straight above C at a depth of 2.09 Å", "4 Ti at 2.75 Å, and straight above Ta at a depth of 3.80 Å"], "Hirshfeld_moments_from_the_first_layer_up_muB": [0.0, 0.0], "top_layer's_d_band_centre_within_-10_to_8_eV_of_the_Fermi_level_eV": 1.04, "work_function_eV": 3.34, "atoms_ang": ["Ta 0.000 0.000 2.000", "C 2.184 0.437 2.000", "C 0.000 0.000 4.227", "Ta 2.184 0.437 4.227", "Ta 0.000 0.000 6.450", "C 2.184 0.437 6.456", "C 0.000 0.000 8.653", "Ta 2.184 0.437 8.715", "Ta 0.000 0.000 10.882", "C 2.184 0.437 10.921", "C 0.000 0.000 13.131", "Ta 2.184 0.437 13.120", "Ta 0.000 0.000 15.391", "C 2.184 0.437 15.350", "Ta 2.184 0.437 17.515", "C 0.000 0.000 17.603", "Ti 0.000 0.000 19.697", "Ti 2.184 0.437 21.312"]}, "with 3 layers": {"neighbours_beneath_from_the_first_layer_up": ["1 C at 2.10 Å, and straight above C at a depth of 2.10 Å", "4 Ti at 2.79 Å, and straight above Ta at a depth of 3.87 Å", "4 Ti at 2.76 Å, and straight above Ti at a depth of 3.31 Å"], "Hirshfeld_moments_from_the_first_layer_up_muB": [-0.12, 0.04, -0.44], "top_layer's_d_band_centre_within_-10_to_8_eV_of_the_Fermi_level_eV": 1.16, "work_function_eV": 3.58, "atoms_ang": ["Ta 0.000 0.000 2.000", "C 2.184 0.437 2.000", "C 0.000 0.000 4.227", "Ta 2.184 0.437 4.227", "Ta 0.000 0.000 6.451", "C 2.184 0.437 6.456", "C 0.000 0.000 8.654", "Ta 2.184 0.437 8.715", "Ta 0.000 0.000 10.883", "C 2.183 0.437 10.921", "C 0.000 0.000 13.132", "Ta 2.183 0.436 13.121", "Ta 0.000 0.000 15.390", "C 2.183 0.436 15.352", "Ta 2.183 0.436 17.517", "C 0.000 0.000 17.603", "Ti 4.367 0.873 19.706", "Ti 6.550 1.310 21.391", "Ti 8.734 1.747 23.020"]}}, "run_times": ["r²SCAN+rVV10 relaxation of a clean slab (16 atoms): 367 s on 16 vCPUs (Intel Xeon).", "r²SCAN+rVV10 relaxation of whole layers, with the search for lower states, in the DFT code, 7 runs (17 to 19 atoms): 259 to 3,599 s each on 16 vCPUs (AMD EPYC, Intel Xeon).", "r²SCAN+rVV10 relaxation of whole layers from a shifted start, with no symmetry, in the DFT code, 7 runs (17 to 19 atoms): 100 to 884 s each on 16 vCPUs (AMD EPYC, Intel Xeon).", "PBEsol relaxation of a clean slab (16 atoms): 26 s on 16 vCPUs (Intel Xeon).", "PBEsol relaxation of whole layers, with the search for lower states, in the DFT code, 3 runs (17 to 19 atoms): 67 to 368 s each on 16 vCPUs (AMD EPYC, Intel Xeon).", "PBEsol relaxation of whole layers from a shifted start, with no symmetry, in the DFT code, 3 runs (17 to 19 atoms): 81 to 150 s each on 16 vCPUs (AMD EPYC, Intel Xeon).", "rev-vdW-DF2 relaxation of a clean slab (16 atoms): 38 s on 16 vCPUs (Intel Xeon).", "rev-vdW-DF2 relaxation of whole layers, with the search for lower states, in the DFT code, 3 runs (17 to 19 atoms): 124 to 298 s each on 16 vCPUs (Intel Xeon).", "rev-vdW-DF2 relaxation of whole layers from a shifted start, with no symmetry, in the DFT code, 3 runs (17 to 19 atoms): 107 to 164 s each on 16 vCPUs (AMD EPYC, Intel Xeon).", "RPBE relaxation of a clean slab (16 atoms): 18 s on 16 vCPUs (AMD EPYC).", "RPBE relaxation of whole layers, with the search for lower states, in the DFT code, 3 runs (17 to 19 atoms): 171 to 836 s each on 16 vCPUs (AMD EPYC, Intel Xeon).", "RPBE relaxation of whole layers from a shifted start, with no symmetry, in the DFT code, 3 runs (17 to 19 atoms): 92 to 136 s each on 16 vCPUs (AMD EPYC, Intel Xeon).", "r²SCAN+rVV10 single point of a clean slab, with the search for lower states, in the DFT code (16 atoms): 154 s on 16 vCPUs (AMD EPYC).", "r²SCAN+rVV10 states of a free atom in the DFT code (1 atoms): 146 s on 8 vCPUs (AMD EPYC).", "r²SCAN+rVV10 relaxation of a bulk metal in the DFT code (2 atoms): 12 s on 8 vCPUs (AMD EPYC).", "PBEsol single point of a clean slab, with the search for lower states, in the DFT code (16 atoms): 288 s on 16 vCPUs (Intel Xeon).", "PBEsol states of a free atom in the DFT code (1 atoms): 24 s on 8 vCPUs (AMD EPYC).", "PBEsol relaxation of a bulk metal in the DFT code (2 atoms): 9 s on 8 vCPUs (AMD EPYC).", "rev-vdW-DF2 single point of a clean slab, with the search for lower states, in the DFT code (16 atoms): 115 s on 16 vCPUs (AMD EPYC).", "rev-vdW-DF2 states of a free atom in the DFT code (1 atoms): 72 s on 8 vCPUs (AMD EPYC).", "rev-vdW-DF2 relaxation of a bulk metal in the DFT code (2 atoms): 9 s on 8 vCPUs (AMD EPYC).", "RPBE single point of a clean slab, with the search for lower states, in the DFT code (16 atoms): 131 s on 16 vCPUs (AMD EPYC).", "RPBE states of a free atom in the DFT code (1 atoms): 65 s on 8 vCPUs (AMD EPYC).", "RPBE relaxation of a bulk metal in the DFT code (2 atoms): 9 s on 8 vCPUs (AMD EPYC)."]}